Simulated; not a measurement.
{"series": "Wet etching by F⁻, with 3 further water molecules: Si–OH on a siloxane cage", "what_changes": "the cage", "about": "These values are gathered from the members' own records, and the series may have further members that aren't given here. A pair of members is compared in the methods that have both. The methods disagree on it if two put it in opposite orders, each by more than any stated margin, and it's otherwise too close to tell if one is within that margin. Signs are counted likewise. A percentage is null where the mean size is within the margin. Agreement between methods doesn't show that they're right.", "quantities": [{"quantity": "the free-energy barrier at 25 °C, in kJ/mol, as the largest rise from the separate reactants, their complex or an intermediate", "methods_and_checks": ["Each cluster is a free molecule, whose name gives the bond that breaks after a dash, or as atoms 1 and 2 of its SMILES, and one step's rate isn't a film's etch rate. The functionals' values are def2-TZVPD single points by PySCF 2.15.1, in SMD water unless another continuum is named, on B3LYP-D4's structures, which a learned potential proposed, and with B3LYP-D4's vibrations. Any CCSD(T) is Psi4 1.11's DLPNO, with MP2's correction to the basis limit and ωB97M-V's solvation. The separate reactants are the cluster alone, and the etchant with its waters, each at 1 mol/L but for water, which is pure. Every method's barrier is along the path whose top is the lowest found by ωB97M-V, though it may start from a minimum beside that path, and every method's highest free energy is on that same path, which needn't be the lowest by the other methods. These calculations missed their check against measurements. ωB97M-V's barriers are 13 kJ/mol (17%) off on average for molecules in water, and order 49 of 53 clearly different pairs rightly, but its differences are about as far off as the measured ones are large. Against films' etch rates it's 27 kJ/mol (30%) off for Si, Ge and their compounds, and 44 (54%) too low for metals' oxides. It orders only 24 of 35 clear pairs of films rightly, and wrongly makes nitride faster than silica in dilute HF, and Ge slower than Si in H₂O₂."], "members": [{"member": "Si–OH at a corner of the cage Si₄O₆, whose other corners bear H", "note": "Associative.", "ωB97M-V": 110.3, "PBE0-D3(BJ)": 107.3, "r²SCAN-D4": 105.1, "LC-ωPBE-D3(BJ)": 116.3, "ωB97M-V in C-PCM": 111.9}, {"member": "Si–OH at a corner of the cube Si₈O₁₂, whose other corners bear H", "note": "Associative.", "ωB97M-V": 110.2, "PBE0-D3(BJ)": 112.4, "r²SCAN-D4": 99.5, "LC-ωPBE-D3(BJ)": 120.8, "ωB97M-V in C-PCM": 109.1}], "agreement": {"margin": 4.0, "all methods": {"on_each_member's_sign": {"agree": 2, "disagree": 0}, "on_each_pair's_order": {"agree": 0, "disagree": 1}}, "PBE0-D3(BJ) against ωB97M-V": {"on_each_member's_sign": {"agree": 2, "disagree": 0}, "on_each_pair's_order": {"agree": 0, "disagree": 0, "too_close_to_tell": 1}, "mean_difference": -0.4, "mean_absolute_difference_as_percent_of_the_mean_size": 2.4, "mean_absolute_difference_in_changes_between_members_as_percent_of_their_mean_size": null}, "r²SCAN-D4 against ωB97M-V": {"on_each_member's_sign": {"agree": 2, "disagree": 0}, "on_each_pair's_order": {"agree": 0, "disagree": 0, "too_close_to_tell": 1}, "mean_difference": -7.95, "mean_absolute_difference_as_percent_of_the_mean_size": 7.2, "mean_absolute_difference_in_changes_between_members_as_percent_of_their_mean_size": null}, "LC-ωPBE-D3(BJ) against ωB97M-V": {"on_each_member's_sign": {"agree": 2, "disagree": 0}, "on_each_pair's_order": {"agree": 0, "disagree": 0, "too_close_to_tell": 1}, "mean_difference": 8.3, "mean_absolute_difference_as_percent_of_the_mean_size": 7.5, "mean_absolute_difference_in_changes_between_members_as_percent_of_their_mean_size": null}, "ωB97M-V in C-PCM against ωB97M-V": {"on_each_member's_sign": {"agree": 2, "disagree": 0}, "on_each_pair's_order": {"agree": 0, "disagree": 0, "too_close_to_tell": 1}, "mean_difference": 0.25, "mean_absolute_difference_as_percent_of_the_mean_size": 1.2, "mean_absolute_difference_in_changes_between_members_as_percent_of_their_mean_size": null}}}, {"quantity": "the path's highest free energy above the separate reactants at 25 °C, in kJ/mol", "methods_and_checks": ["Each cluster is a free molecule, whose name gives the bond that breaks after a dash, or as atoms 1 and 2 of its SMILES, and one step's rate isn't a film's etch rate. The functionals' values are def2-TZVPD single points by PySCF 2.15.1, in SMD water unless another continuum is named, on B3LYP-D4's structures, which a learned potential proposed, and with B3LYP-D4's vibrations. Any CCSD(T) is Psi4 1.11's DLPNO, with MP2's correction to the basis limit and ωB97M-V's solvation. The separate reactants are the cluster alone, and the etchant with its waters, each at 1 mol/L but for water, which is pure. Every method's barrier is along the path whose top is the lowest found by ωB97M-V, though it may start from a minimum beside that path, and every method's highest free energy is on that same path, which needn't be the lowest by the other methods. These calculations missed their check against measurements. ωB97M-V's barriers are 13 kJ/mol (17%) off on average for molecules in water, and order 49 of 53 clearly different pairs rightly, but its differences are about as far off as the measured ones are large. Against films' etch rates it's 27 kJ/mol (30%) off for Si, Ge and their compounds, and 44 (54%) too low for metals' oxides. It orders only 24 of 35 clear pairs of films rightly, and wrongly makes nitride faster than silica in dilute HF, and Ge slower than Si in H₂O₂."], "members": [{"member": "Si–OH at a corner of the cage Si₄O₆, whose other corners bear H", "ωB97M-V": 108.4, "PBE0-D3(BJ)": 107.3, "r²SCAN-D4": 100.3, "LC-ωPBE-D3(BJ)": 116.3, "ωB97M-V in C-PCM": 107.9}, {"member": "Si–OH at a corner of the cube Si₈O₁₂, whose other corners bear H", "ωB97M-V": 110.2, "PBE0-D3(BJ)": 112.4, "r²SCAN-D4": 99.5, "LC-ωPBE-D3(BJ)": 120.8, "ωB97M-V in C-PCM": 109.1}], "agreement": {"margin": 4.0, "all methods": {"on_each_member's_sign": {"agree": 2, "disagree": 0}, "on_each_pair's_order": {"agree": 0, "disagree": 0, "too_close_to_tell": 1}}, "PBE0-D3(BJ) against ωB97M-V": {"on_each_member's_sign": {"agree": 2, "disagree": 0}, "on_each_pair's_order": {"agree": 0, "disagree": 0, "too_close_to_tell": 1}, "mean_difference": 0.55, "mean_absolute_difference_as_percent_of_the_mean_size": 1.5, "mean_absolute_difference_in_changes_between_members_as_percent_of_their_mean_size": null}, "r²SCAN-D4 against ωB97M-V": {"on_each_member's_sign": {"agree": 2, "disagree": 0}, "on_each_pair's_order": {"agree": 0, "disagree": 0, "too_close_to_tell": 1}, "mean_difference": -9.4, "mean_absolute_difference_as_percent_of_the_mean_size": 8.6, "mean_absolute_difference_in_changes_between_members_as_percent_of_their_mean_size": null}, "LC-ωPBE-D3(BJ) against ωB97M-V": {"on_each_member's_sign": {"agree": 2, "disagree": 0}, "on_each_pair's_order": {"agree": 0, "disagree": 0, "too_close_to_tell": 1}, "mean_difference": 9.25, "mean_absolute_difference_as_percent_of_the_mean_size": 8.5, "mean_absolute_difference_in_changes_between_members_as_percent_of_their_mean_size": null}, "ωB97M-V in C-PCM against ωB97M-V": {"on_each_member's_sign": {"agree": 2, "disagree": 0}, "on_each_pair's_order": {"agree": 0, "disagree": 0, "too_close_to_tell": 1}, "mean_difference": -0.8, "mean_absolute_difference_as_percent_of_the_mean_size": 0.7, "mean_absolute_difference_in_changes_between_members_as_percent_of_their_mean_size": null}}}]}